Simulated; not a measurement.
{"series": "The (111) films of Pt (fcc), with Cl on the upper face", "what_changes": "the thickness", "about": "These values are gathered from the members' own records, and the series may have further members that aren't given here. A pair of members is compared in the methods that have both. The methods disagree on it if two put it in opposite orders, each by more than any stated margin, and it's otherwise too close to tell if one is within that margin. Signs are counted likewise. A percentage is null where the mean size is within the margin. Agreement between methods doesn't show that they're right.", "quantities": [{"quantity": "the ballistic conductance per area along [10-1], in 1/(fΩ m²)", "methods_and_checks": ["Plane-wave DFT in VASP, for perfect, free-standing cuts through the crystal, relaxed in PBEsol, and scaled to each other method's lattice. The cover has one atom in every 2 repeats of the bare film, or 7.5 per nm². It's perfectly ordered, so it changes the bands but scatters nothing. Its atoms lie 2.8 Å apart, in rows that are 4.8 Å apart and run at 60° to [10-1] and 30° to [1-21]. PBEsol+SOC has spin–orbit coupling. Sizes are nominal. The ballistic conductance counts the open channels at 300 K, and isn't a resistivity. It hasn't been checked against measurements."], "members": [{"member": "0.68 nm, of Pt6Cl", "note": "Cl atoms this close in their rows probably repel one another, so they bind more weakly than in a sparser cover, and their overlap may be much of the change in conductance.", "PBEsol": 1.44, "r²SCAN": 1.42, "RPBE": 1.4, "PBEsol+SOC": 1.25}, {"member": "1.13 nm, of Pt10Cl", "note": "Cl atoms this close in their rows probably repel one another, so they bind more weakly than in a sparser cover, and their overlap may be much of the change in conductance.", "PBEsol": 1.46, "r²SCAN": 1.38, "RPBE": 1.37, "PBEsol+SOC": 1.24}], "agreement": {"margin": 0.06, "all methods": {"on_each_member's_sign": {"agree": 2, "disagree": 0}, "on_each_pair's_order": {"agree": 0, "disagree": 0, "too_close_to_tell": 1}}, "r²SCAN against PBEsol": {"on_each_member's_sign": {"agree": 2, "disagree": 0}, "on_each_pair's_order": {"agree": 0, "disagree": 0, "too_close_to_tell": 1}, "mean_difference": -0.05, "mean_absolute_difference_as_percent_of_the_mean_size": 3.4, "mean_absolute_difference_in_changes_between_members_as_percent_of_their_mean_size": null}, "RPBE against PBEsol": {"on_each_member's_sign": {"agree": 2, "disagree": 0}, "on_each_pair's_order": {"agree": 0, "disagree": 0, "too_close_to_tell": 1}, "mean_difference": -0.065, "mean_absolute_difference_as_percent_of_the_mean_size": 4.5, "mean_absolute_difference_in_changes_between_members_as_percent_of_their_mean_size": null}, "PBEsol+SOC against PBEsol": {"on_each_member's_sign": {"agree": 2, "disagree": 0}, "on_each_pair's_order": {"agree": 0, "disagree": 0, "too_close_to_tell": 1}, "mean_difference": -0.205, "mean_absolute_difference_as_percent_of_the_mean_size": 14.1, "mean_absolute_difference_in_changes_between_members_as_percent_of_their_mean_size": null}}}, {"quantity": "the ballistic conductance per area along [1-21], in 1/(fΩ m²)", "methods_and_checks": ["Plane-wave DFT in VASP, for perfect, free-standing cuts through the crystal, relaxed in PBEsol, and scaled to each other method's lattice. The cover has one atom in every 2 repeats of the bare film, or 7.5 per nm². It's perfectly ordered, so it changes the bands but scatters nothing. Its atoms lie 2.8 Å apart, in rows that are 4.8 Å apart and run at 60° to [10-1] and 30° to [1-21]. PBEsol+SOC has spin–orbit coupling. Sizes are nominal. The ballistic conductance counts the open channels at 300 K, and isn't a resistivity. It hasn't been checked against measurements."], "members": [{"member": "0.68 nm, of Pt6Cl", "note": "Cl atoms this close in their rows probably repel one another, so they bind more weakly than in a sparser cover, and their overlap may be much of the change in conductance.", "PBEsol": 1.63, "r²SCAN": 1.57, "RPBE": 1.56, "PBEsol+SOC": 1.41}, {"member": "1.13 nm, of Pt10Cl", "note": "Cl atoms this close in their rows probably repel one another, so they bind more weakly than in a sparser cover, and their overlap may be much of the change in conductance.", "PBEsol": 1.55, "r²SCAN": 1.47, "RPBE": 1.46, "PBEsol+SOC": 1.34}], "agreement": {"margin": 0.06, "all methods": {"on_each_member's_sign": {"agree": 2, "disagree": 0}, "on_each_pair's_order": {"agree": 1, "disagree": 0}}, "r²SCAN against PBEsol": {"on_each_member's_sign": {"agree": 2, "disagree": 0}, "on_each_pair's_order": {"agree": 1, "disagree": 0}, "mean_difference": -0.07, "mean_absolute_difference_as_percent_of_the_mean_size": 4.4, "mean_absolute_difference_in_changes_between_members_as_percent_of_their_mean_size": 25.0}, "RPBE against PBEsol": {"on_each_member's_sign": {"agree": 2, "disagree": 0}, "on_each_pair's_order": {"agree": 1, "disagree": 0}, "mean_difference": -0.08, "mean_absolute_difference_as_percent_of_the_mean_size": 5.0, "mean_absolute_difference_in_changes_between_members_as_percent_of_their_mean_size": 25.0}, "PBEsol+SOC against PBEsol": {"on_each_member's_sign": {"agree": 2, "disagree": 0}, "on_each_pair's_order": {"agree": 1, "disagree": 0}, "mean_difference": -0.215, "mean_absolute_difference_as_percent_of_the_mean_size": 13.5, "mean_absolute_difference_in_changes_between_members_as_percent_of_their_mean_size": 12.5}}}, {"quantity": "the adsorption energy over half a molecule, in eV", "methods_and_checks": ["Plane-wave DFT in VASP, for perfect, free-standing cuts through the crystal, relaxed in PBEsol, and scaled to each other method's lattice. The cover has one atom in every 2 repeats of the bare film, or 7.5 per nm². It's perfectly ordered, so it changes the bands but scatters nothing. Its atoms lie 2.8 Å apart, in rows that are 4.8 Å apart and run at 60° to [10-1] and 30° to [1-21]. PBEsol+SOC has spin–orbit coupling. Sizes are nominal. The ballistic conductance counts the open channels at 300 K, and isn't a resistivity. It hasn't been checked against measurements."], "members": [{"member": "0.68 nm, of Pt6Cl", "note": "Cl atoms this close in their rows probably repel one another, so they bind more weakly than in a sparser cover, and their overlap may be much of the change in conductance.", "PBEsol": -1.04, "r²SCAN": -1.04, "RPBE": -0.57}, {"member": "1.13 nm, of Pt10Cl", "note": "Cl atoms this close in their rows probably repel one another, so they bind more weakly than in a sparser cover, and their overlap may be much of the change in conductance.", "PBEsol": -1.0, "r²SCAN": -1.0, "RPBE": -0.59}], "agreement": {"margin": 0.03, "all methods": {"on_each_member's_sign": {"agree": 2, "disagree": 0}, "on_each_pair's_order": {"agree": 0, "disagree": 0, "too_close_to_tell": 1}}, "r²SCAN against PBEsol": {"on_each_member's_sign": {"agree": 2, "disagree": 0}, "on_each_pair's_order": {"agree": 1, "disagree": 0}, "mean_difference": 0.0, "mean_absolute_difference_as_percent_of_the_mean_size": 0.0, "mean_absolute_difference_in_changes_between_members_as_percent_of_their_mean_size": 0.0}, "RPBE against PBEsol": {"on_each_member's_sign": {"agree": 2, "disagree": 0}, "on_each_pair's_order": {"agree": 0, "disagree": 0, "too_close_to_tell": 1}, "mean_difference": 0.44, "mean_absolute_difference_as_percent_of_the_mean_size": 43.1, "mean_absolute_difference_in_changes_between_members_as_percent_of_their_mean_size": 150.0}}}]}